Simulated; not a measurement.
{"property": "cleavage with guests", "host": "TiN", "host_structure": "rock-salt", "plane": "(1 0 0)", "guest": "O on N sites", "coverage": "2.79 per nm², which is 1 in 4 of the plane's own cells", "series": ["The cleavage of rock-salt TiN on (1 0 0), with guests on N sites, 1 in 4 cells", "The cleavage of rock-salt TiN on (1 0 0), with O on N sites"], "definition": "The guests lie in an ordered sheet at the cut. The work of separation is the energy to part the crystal at a cut, per unit area, and so is the sum of the two new faces' energies. The rigid one moves the two sides apart with no atom relaxed, and the traction is its slope with the opening. The relaxed work's change for each guest is the guest's energy on the new face less that in the crystal, which is the segregation energy in Rice and Wang's theory of embrittlement. A negative one weakens the crystal. The number of guests is fixed, as in a fast fracture, and every cell is neutral. The relaxed work takes them from their lowest form in the crystal to their lowest on a face, and the rigid one parts the crystal as it has relaxed around them. The rigid values are those of one cut. The cut one layer further along, or one that leaves the guests on the other half, can be weaker. Other defects of the same atoms in the crystal, such as an interstitial guest beside a vacancy, weren't searched, and may be lower. The z axis is the plane's normal, so a slab's upper face is (1 0 0).", "method": "r²SCAN in VASP 6.6.1 (a patched build), on 48 sites that are 12.7 Å thick, in a cell of 5.98 × 5.98 Å, with about 12.5 Å of vacuum once they're apart. The learned potential PET-MAD ranked the plane's cuts, of which r²SCAN's lowest was taken, and searched the clean faces for a reconstruction in this cell. It then relaxed the guest from the faces' outermost N sites, and from each sort of N site in the crystal, in 22 relaxations. r²SCAN relaxed the lowest forms, and every value and structure here is DFT's. In the crystal the plane's lattice and the cell's lean were held, and its height relaxed on the coarser mesh, so the traction at no opening isn't quite zero. The guest was given no moment of its own in its relaxations. In the guest's relaxations, the host's own atoms were given moments only on a face whose clean form has some. Proposed forms in which a layer peels off were left out, since in a metastable crystal they begin another phase. So were clean faces on which the search's heat or hard shakes had put an atom on another element's site, or sunk one metal below another, which takes diffusion. The slab's middle, with 16 of its atoms, was held as in the crystal. The rest was relaxed on 16 k-points, and the energy is on 49 k-points, with Methfessel–Paxton smearing of 0.2 eV and, where its faces differ, a dipole correction. A relaxation had that only if the slab has a gap and its two vacuum levels differ by over 1 eV. The closed cell has the same points in the plane, and its cut was opened by lengthening its third vector, with fewer points along that as it opens, which can move the curve's tail by up to 3% of the work. All values are from plane waves to 600 eV and the PAW datasets Ti_sv_GW, N_GW_new and O_GW_new. Stresses were corrected for the basis's Pulay stress. Moments, parallel on each face, were tried on any d elements among the atoms that lose bonds, and then also on any C or N that loses about three or more. A magnetic state is given if it's over 4 meV lower, so where moments are just setting in, a traction can be too high by a few per cent of the peak. PBEsol, RPBE and r²SCAN+rVV10 repeated the key energies, and the traction at r²SCAN's peak, as single points on its structures, strained to their own lattices, but for r²SCAN+rVV10, which is on r²SCAN's. The other functionals had the starting moments of r²SCAN's magnetic states, and tried no others. Bader's charges are from critic2. Neighbours are listed out to 2.58 Å, or to 1.22 times the nearest one's distance if that is more, and gaps are those on the k-mesh. There is no spin–orbit coupling, zero-point motion or temperature.", "known_errors": "Values of this sort haven't been checked against measurements. In a few tests, a finer k-mesh, a thicker slab or single points in a second code, our DFT code, moved a guest's change in the relaxed work by about 0.01 eV, or under 1% of its cell's work. A harder search of 9 random cases moved none by over 0.01 eV. Those forms are included, but a face, or a guest on a site, may have a lower one too. The changes in the rigid work and the traction depend far more on the guest's form, and on how it lies to the cut: with N in AlN, two equally low forms give the first as 0.0 and −1.0 eV. ", "change_in_the_relaxed_work_eV_per_guest": {"r2SCAN": -0.31, "PBEsol": -0.36, "RPBE": -0.32, "r2SCAN+rVV10": -0.33}, "agreement_on_that_change": "The methods agree on the sign. They span 0.05 eV, or 15% of their mean size.", "change_in_the_relaxed_work_percent": {"r2SCAN": -4.6, "PBEsol": -5.5, "RPBE": -6.9, "r2SCAN+rVV10": -4.2}, "change_in_the_rigid_work_eV_per_guest": {"r2SCAN": -0.3, "PBEsol": -0.33, "RPBE": -0.32, "r2SCAN+rVV10": -0.32}, "change_in_the_peak_traction_percent": {"r2SCAN": -3.5, "PBEsol": -3.6, "RPBE": -4.7, "r2SCAN+rVV10": -3.2}, "agreement_on_the_traction's_change": "The methods agree on the sign. They span 1.5 percentage points, or 40% of their mean size.", "relaxed_work_of_separation_J_per_m2": {"with_guests": {"r2SCAN": 2.82, "PBEsol": 2.81, "RPBE": 1.902, "r2SCAN+rVV10": 3.43}, "clean": {"r2SCAN": 2.96, "PBEsol": 2.98, "RPBE": 2.04, "r2SCAN+rVV10": 3.58}}, "peak_traction_GPa": {"with_guests": {"r2SCAN": 30.9, "PBEsol": 32.3, "RPBE": 25.7, "r2SCAN+rVV10": 32.9}, "clean": {"r2SCAN": 32.0, "PBEsol": 33.5, "RPBE": 26.9, "r2SCAN+rVV10": 34.0}}, "cut": {"bonds_broken_in_the_cell": "8 Ti–N of 2.12 Å", "outermost_atoms": "4 Ti + 4 N on both faces", "gap_between_its_atomic_planes_ang": 2.12}, "perfect_crystal_r2SCAN": {"space_group": "Fm-3m (225)", "conventional_cell_to_which_the_indices_refer": {"a_ang": 4.231}, "atoms": [{"element": "Ti", "neighbours_ang": "6 N at 2.116", "bader_charge_e": 1.83}, {"element": "N", "neighbours_ang": "6 Ti at 2.116", "bader_charge_e": -1.83}]}, "guest_in_the_crystal_r2SCAN": {"distance_from_the_cut's_middle_ang": 1.06, "neighbours_ang": "4 Ti at 2.210, 2 Ti at 2.229", "bader_charge_e": -1.45, "expansion_along_the_normal_on_the_coarser_mesh_ang": 0.04, "that_on_the_finer_mesh_estimated_from_its_remaining_stress_ang": 0.01, "starts_on_the_coarser_mesh": [{"start": "one of the search's", "ended": "as the one given"}], "structure": {"cell_ang": [[5.984, 0.0, 0.0], [0.0, 5.984, 0.0], [0.0, 0.0, 12.737]], "atoms_ang": ["Ti 2.992 2.992 1.053", "N -1.487 1.505 1.053", "Ti 4.490 4.487 3.179", "N 0.000 2.992 3.205", "Ti 5.984 5.984 5.307", "N 1.502 4.494 5.307", "Ti 7.479 7.482 7.435", "N 2.992 5.984 7.419", "Ti 8.976 8.976 9.561", "N 4.497 7.489 9.561", "Ti 10.406 10.539 11.676", "Ti 2.992 5.984 1.068", "N -1.487 4.479 1.053", "Ti 4.490 7.482 3.179", "N 0.000 5.984 3.183", "Ti 5.984 8.976 5.307", "N 1.502 7.475 5.307", "Ti 7.479 10.471 7.435", "N 2.992 8.976 7.431", "Ti 8.976 11.968 9.546", "N 4.497 10.463 9.561", "Ti 10.406 13.398 11.676", "N 5.984 11.968 11.676", "Ti 5.984 2.992 1.167", "N 1.487 1.505 1.053", "Ti 7.479 4.487 3.179", "N 2.992 2.992 3.183", "Ti 8.976 5.984 5.307", "N 4.483 4.494 5.307", "Ti 10.474 7.482 7.435", "N 5.984 5.984 7.431", "Ti 11.968 8.976 9.447", "N 7.471 7.489 9.561", "Ti 13.531 10.539 11.676", "N 8.976 8.976 11.676", "Ti 5.984 5.984 1.053", "N 1.487 4.479 1.053", "Ti 7.479 7.482 3.179", "N 2.992 5.984 3.195", "Ti 8.976 8.976 5.307", "N 4.483 7.475 5.307", "Ti 10.474 10.471 7.435", "N 5.984 8.976 7.409", "Ti 11.968 11.968 9.561", "N 7.471 10.463 9.561", "Ti 13.531 13.398 11.676", "N 8.976 11.968 11.676", "O 5.984 8.976 11.676"]}}, "guest_on_a_face_r2SCAN": {"face": "upper", "height_over_the_host's_outermost_atom_ang": -0.04, "neighbours_ang": "4 Ti at 2.199, 1 Ti at 2.213", "bader_charge_e": -1.44, "work_function_eV": {"upper_face": 2.58, "lower_face": 2.76}, "starts_on_the_coarser_mesh": [{"start": "one of the search's", "ended": "as the one given"}], "structure": {"cell_ang": [[5.984, 0.0, 0.0], [0.0, 5.984, 0.0], [0.0, 0.0, 23.1]], "atoms_ang": ["Ti 2.993 2.992 6.379", "N -1.495 1.496 6.205", "Ti 4.486 4.490 8.389", "N 0.001 2.992 8.357", "Ti 5.985 5.984 10.481", "N 1.497 4.488 10.481", "Ti 7.481 7.480 12.597", "N 2.993 5.984 12.597", "Ti 8.977 8.976 14.691", "N 4.491 7.482 14.718", "Ti 10.419 10.526 16.691", "Ti 2.993 5.984 6.380", "N -1.495 4.487 6.205", "Ti 4.486 7.477 8.389", "N 0.001 5.984 8.359", "Ti 5.985 8.976 10.481", "N 1.497 7.480 10.481", "Ti 7.481 10.472 12.597", "N 2.993 8.976 12.597", "Ti 8.977 11.968 14.677", "N 4.491 10.469 14.718", "Ti 10.419 13.410 16.691", "N 5.985 11.968 16.903", "Ti 5.985 2.992 6.378", "N 1.496 1.496 6.205", "Ti 7.483 4.490 8.389", "N 2.993 2.992 8.359", "Ti 8.977 5.984 10.481", "N 4.489 4.488 10.481", "Ti 10.473 7.480 12.597", "N 5.985 5.984 12.597", "Ti 11.969 8.976 14.650", "N 7.478 7.482 14.718", "Ti 13.519 10.526 16.691", "N 8.977 8.976 16.903", "Ti 5.985 5.984 6.379", "N 1.496 4.487 6.205", "Ti 7.483 7.477 8.389", "N 2.993 5.984 8.362", "Ti 8.977 8.976 10.481", "N 4.489 7.480 10.481", "Ti 10.473 10.472 12.597", "N 5.985 8.976 12.597", "Ti 11.969 11.968 14.691", "N 7.478 10.469 14.718", "Ti 13.519 13.410 16.691", "N 8.977 11.968 16.883", "O 5.985 8.976 16.863"]}}, "clean_slab_r2SCAN": {"work_function_eV": 2.76, "largest_move_from_the_crystal's_sites_ang": 0.13}, "rigid_opening_with_guests_r2SCAN": {"columns": ["opening_ang", "energy_J_per_m2", "traction_GPa"], "rows": ["0 | 0.0 | 0.65", "0.25 | 0.461 | 28.7", "0.38 | 0.855 | 30.9", "0.45 | 1.072 | 30.5", "0.65 | 1.649 | 26.2", "0.9 | 2.207 | 18.8", "1.4 | 2.841 | 7.62", "2.2 | 3.201 | 2.44", "apart | 3.507 | –"]}, "rigid_opening_clean_r2SCAN": {"columns": ["opening_ang", "energy_J_per_m2", "traction_GPa"], "rows": ["0 | 0.0 | -0.44", "0.25 | 0.461 | 29.4", "0.38 | 0.867 | 32.0", "0.45 | 1.091 | 31.7", "0.65 | 1.693 | 27.5", "0.9 | 2.293 | 19.7", "1.4 | 2.967 | 8.1", "2.2 | 3.341 | 2.48", "apart | 3.642 | –"]}, "run_times": ["r²SCAN relaxation of the crystal, in VASP (2 atoms): 165 s on 16 vCPUs (AMD EPYC).", "a search of cuts and their faces on the learned potential PET-MAD (12 atoms): 107 s on 16 vCPUs (AMD EPYC).", "r²SCAN relaxation of a slab, in VASP (12 atoms): 545 s on 16 vCPUs (AMD EPYC).", "r²SCAN trial of moments, in VASP (12 atoms): 229 s on 16 vCPUs (AMD EPYC).", "r²SCAN relaxation of a slab, from a shake, in VASP (12 atoms): 554 s on 16 vCPUs (AMD EPYC).", "a search of faces in a wider cell on the learned potential PET-MAD (48 atoms): 321 s on 16 vCPUs (Intel Xeon).", "r²SCAN relaxation of a slab, in VASP, 2 runs (48 atoms): 872 to 2,193 s each on 32 vCPUs (Intel Xeon).", "r²SCAN trial of moments, in VASP (48 atoms): 2,913 s on 32 vCPUs (Intel Xeon).", "r²SCAN relaxation of a slab, from a shake, in VASP (48 atoms): 5,704 s on 32 vCPUs (AMD EPYC).", "a search of a guest's sites on the learned potential PET-MAD (48 atoms): 73 s on 16 vCPUs (Intel Xeon).", "r²SCAN single point of the closed cell, in VASP, 3 runs (48 atoms): 550 to 1,083 s each on 32 vCPUs (AMD EPYC, Intel Xeon).", "r²SCAN single point of a slab, in VASP, 4 runs (48 atoms): 1,246 to 5,044 s each on 32 vCPUs (AMD EPYC, Intel Xeon).", "r²SCAN single point of a partly opened cut, in VASP, 14 runs (48 atoms): 914 to 1,737 s each on 32 vCPUs (AMD EPYC, Intel Xeon).", "PBEsol relaxation of the crystal, in VASP (2 atoms): 27 s on 16 vCPUs (AMD EPYC).", "PBEsol single point of the closed cell, in VASP, 2 runs (48 atoms): 704 to 817 s each on 32 vCPUs (AMD EPYC).", "PBEsol single point of a slab, in VASP, 4 runs (48 atoms): 696 to 828 s each on 32 vCPUs (AMD EPYC).", "PBEsol single point of a partly opened cut, in VASP, 2 runs (48 atoms): 617 to 806 s each on 32 vCPUs (AMD EPYC, Intel Xeon).", "RPBE relaxation of the crystal, in VASP (2 atoms): 20 s on 16 vCPUs (AMD EPYC).", "RPBE single point of the closed cell, in VASP, 2 runs (48 atoms): 833 to 847 s each on 32 vCPUs (AMD EPYC).", "RPBE single point of a slab, in VASP, 4 runs (48 atoms): 879 to 1,312 s each on 32 vCPUs (AMD EPYC, Intel Xeon).", "RPBE single point of a partly opened cut, in VASP, 2 runs (48 atoms): 987 to 990 s each on 32 vCPUs (AMD EPYC).", "r²SCAN+rVV10 single point of the closed cell, in VASP, 2 runs (48 atoms): 923 to 979 s each on 32 vCPUs (AMD EPYC).", "r²SCAN+rVV10 single point of a slab, in VASP, 4 runs (48 atoms): 1,050 to 2,106 s each on 32 vCPUs (AMD EPYC, Intel Xeon).", "r²SCAN+rVV10 single point of a partly opened cut, in VASP, 2 runs (48 atoms): 1,386 to 1,867 s each on 32 vCPUs (AMD EPYC).", "r²SCAN relaxation of the crystal with its guest, in VASP (48 atoms): 4,449 s on 32 vCPUs (AMD EPYC)."]}